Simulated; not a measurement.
{"film": "amorphous In–Ga–Zn oxide (In:Ga:Zn = 1:1:4)", "defect": "one Cl in place of an O", "series": "Cl atoms in place of O in amorphous In–Ga–Zn oxide (In:Ga:Zn = 1:1:4), from site to site", "method": "Plane-wave PAW DFT in our DFT code, at the one k-point (¼, ¼, ¼) and at the film's own fixed lattice. r²SCAN found the structures, with the middle of a smooth cutoff at 330 eV in the searches and then at 540 eV. HSE06, DD-PBE0 and HISS are single points at those structures, at 510 eV. DD-PBE0 has 1/ε∞ = 0.272 of exact exchange, by the film's calculated ε∞, and HISS is a double range-separated hybrid. An even number of electrons was relaxed without spin, and then tested for a lower magnetic state in r²SCAN, but not in the hybrids. \"HSE06, relaxed\" is no single point, but has each structure converged again in HSE06. At each charge DFT relaxed starting structures about the site. Where a first round of those gave a form of the wanted sort, with an even number of electrons, a learned potential proposed more. The lowest form of that sort was taken, which needn't be the lowest in the cell. Where hops were searched, it then settled, step by step, into any lower minimum that it reaches with its charge kept, either over less than 0.2 eV or, if that minimum is no hop away, by a way no higher than its lowest hop. The film wasn't annealed about it. At +1 it's the ion Cl⁻ at the chosen O's site, or within 2.5 Å of it. At −1, r²SCAN searched for a form that traps two further electrons on metals, of which one lies within 4.2 Å of that site or of the ion. Where there is none, or the level (+1/−1) lies over the conduction edge, it's a shallow donor as far as this search shows, and any such trap is at most metastable. Its starts had the ion at or beside its site, so that form and level are for an ion that has had no time to diffuse away. Parting into a neutral vacancy and a distant ion is often lower, and is estimated apart, where both were calculated. That adds the vacancy's formation energy to that of the added ion that is its cell's lowest in r²SCAN, with no interaction or barrier. Charge 0 wasn't searched, since all three traps of one electron that we tested gave it to the band in a larger cell. A hop moves the defect by over 1.5 Å, or changes which anions are bonded to each other. It keeps its charge all the way, and in r²SCAN has a barrier back of at least 0.15 eV. Ways on which the charge leaves for a band weren't aimed at, and don't count. A move of under 2.5 Å counts only if the ion both loses a metal and gains one. Changing places with an O was hardly searched. A hop may only cross the void that it's in, and leaving that can take several times as much, so the lowest doesn't show how mobile it is. Its hops were aimed at places between the film's atoms. Most leave its own site vacant, though an O may move in. Those by way of a second vacancy, which may be far lower, weren't searched. A hop's barrier is r²SCAN's highest saddle over the start, with no zero-point energy or correction for images. Where it has several, those within 0.1 eV of that one were tested too, and some lower ones, as where its prefactor is large. Its rate adds the waiting time over any of them that lengthens the wait by a quarter or more in some method. An untested one may still be the slowest. A rate is along that one way, and counts no time in any minimum but the start. A hop's end may fall further. A single hop may be undone, so these aren't the activation energies of diffusion. Climbing-image nudged elastic bands (NEBs) ran towards the likeliest neighbouring minima. A saddle was sought at each hump, and any that converged was relaxed down both sides, until saddles, or NEBs with no hump, joined the two ends, or a few rounds had run. The lowest hops found are given, with each sort of end in turn. Rates are from harmonic transition-state theory with quantum modes and no thermal expansion, times Skodje and Truhlar's tunnelling factor for a parabolic barrier. A prefactor is one saddle's rate divided by exp(−barrier/kT), so it includes the zero-point energy, which the barrier leaves out. Every method's rate has r²SCAN's prefactor, in which any other mode within 15 cm⁻¹ of zero counts as 15. The modes are the whole cell's, at the lower cutoff. Structures and charges are r²SCAN's. A way that was still unjoined after a few rounds of NEBs was dropped, unless those put it under every joined hop, in which case more were run. In, Ga and Zn count as bonded to O, F or N within 2.65, 2.35 and 2.5 Å, and to Cl within 0.35 more. Two anions are bonded within 2.1 Å, or 2.3 with Cl. A metal's count of O leaves out an added O₂. Its bond to O is broken or made if it passes that length by 0.15 Å on both sides.", "film's_making": "The film is modelled by 6 cubic, periodic and stoichiometric cells of 156 atoms, with no surface and no hydrogen of their own. A learned potential cooled each from a melt, at 10 K/ps from 1,900 to 700 K, at no pressure. 2 more of this film's cells were dropped for beginning to crystallise. r²SCAN relaxed the cells to zero pressure, though a cube keeps a shear stress of about 1 GPa, and aged them: it put a vacancy (neutral, and +2) or a proton at each O, or a hydride beside each metal atom, relaxed, undid that and relaxed again, and kept any form that was over 0.04 eV lower with no O–O or metal–metal bond. A wider search can still find lower ones. A sputtered or ALD film isn't made so, and its structure may differ.", "known_errors": "At 14 sites of seven such defects in two compositions, r²SCAN's search was repeated with about twice the starts and paths. Two, of F and Cl in an O's place, found lower starts and hadn't ended. Of the others' 14 lowest barriers, eight stayed within 0.05 eV, and six fell, by 3 to 23%, so a lower hop is often missed. Converged again in cells four times as large, in r²SCAN at the lower cutoff, 13 barriers moved by 0.06 eV (root mean square; 4% of their mean), and one of them by about 20%. Another, which moves 26 atoms, didn't converge there. At the same structures, 94 r²SCAN barriers, none of them O₂'s, differed in VASP by 0.05 eV (root mean square; 4% of their mean), and the oxide ion's by 9%. Against the RPA at the same structures, 131 barriers of F, Cl, N₂ and the oxide ion differed by 8% in r²SCAN, 4% in HSE06, 5% in DD-PBE0 and 14% in HISS (root mean squares, over their mean of 1.3 eV). These defects' prefactors weren't tested, and nor was the harmonic approximation.", "lab_check": "We know of no measured barrier or rate that is surely this defect's, so these values are unchecked.", "cell": {"atoms": "In12 Ga12 Zn48 O84", "side_Å": 12.49, "film's_density_g/cm³": 5.7}, "site": "cell 1, site 83 (Ga2Zn), an O that was chosen at random, apart from its cell's others", "charges": [{"charge": "+1", "start": {"it_is": "a chloride ion", "its_anions": [{"atom": "Cl", "its_metals_(and_how_many_O_each_has)": "Zn at 2.33 Å (3 O), Ga at 2.35 Å (3 O), Ga at 2.36 Å (3 O)", "Bader_charge_e": -0.65}]}, "search": "18 relaxations at neighbouring places, 22 NEBs and 11 saddles, some of which may be the same", "hops": [{"hop": "Cl moves to another place", "its_move_Å": 3.02, "its_metals": {"kept": "none", "lost": "Ga2Zn", "gained": "GaZn"}, "from_its_site_at_the_start_and_the_end_Å": [0.2, 2.9], "an_O_ends_within_1_Å_of_where_it_was": false, "saddles_on_the_way": 3, "film's_change": {"furthest_move": "Cl by 3.02 Å", "move_over_0.5_Å": "1 Cl, 8 O and 4 Zn", "bonds_broken": "5 Zn–O", "bonds_made": "1 Ga–O and 6 Zn–O"}, "saddle": {"its_unstable_mode_moves_most": "O", "its_anions": [{"atom": "Cl", "its_metals_(and_how_many_O_each_has)": "Ga at 2.30 Å (4 O), Ga at 2.45 Å (4 O), Zn at 2.62 Å (4 O)", "Bader_charge_e": -0.66}], "moving_O's_metals": "Zn at 1.89 Å (4 O), Ga at 1.96 Å (4 O), In at 1.98 Å (5 O)", "atoms_within_3.5_Å_of_the_moving_O_xyz": "O 0.00 0.00 0.00; Zn 0.73 0.10 -1.74; Ga -0.10 -1.95 -0.02; In -1.38 0.44 1.35; O -0.01 -1.85 -1.87; Cl 2.06 -1.61 0.69; O -1.40 -1.95 1.33; Zn 2.35 1.86 0.26; O -0.78 0.78 -2.81; O 2.33 1.15 -1.56; O -0.24 0.02 3.07; O -1.03 2.47 1.62; Zn -2.47 0.70 -1.79; O -3.13 0.28 0.12; Zn 1.84 -0.04 2.78; O 1.89 1.82 2.16", "imaginary_wavenumber_cm⁻¹": 46}, "end": {"it_is": "a chloride ion", "its_anions": [{"atom": "Cl", "its_metals_(and_how_many_O_each_has)": "Ga at 2.31 Å (4 O), Zn at 2.47 Å (4 O)", "Bader_charge_e": -0.68}]}, "end_over_the_start_eV": {"r²SCAN": 1.43, "HSE06": 1.46, "DD-PBE0": 1.5, "HISS": 1.68, "HSE06, relaxed": 1.46}, "barrier_eV": {"r²SCAN": 1.72, "HSE06": 1.71, "DD-PBE0": 1.74, "HISS": 1.9, "HSE06, relaxed": 1.72}, "barrier's_range_across_methods": {"eV": 0.18, "percent_of_their_mean": 10}, "zero-point_change_eV": -0.07, "rates": {"100 °C": {"prefactor_THz": 280.0, "log10_of_the_rate_per_second": {"r²SCAN": -8.8, "HSE06": -8.7, "DD-PBE0": -9.1, "HISS": -11.2, "HSE06, relaxed": -8.7}, "range_in_decades": 2.4}, "250 °C": {"prefactor_THz": 220.0, "log10_of_the_rate_per_second": {"r²SCAN": -2.2, "HSE06": -2.2, "DD-PBE0": -2.5, "HISS": -3.9, "HSE06, relaxed": -2.2}, "range_in_decades": 1.7}, "400 °C": {"prefactor_THz": 200.0, "log10_of_the_rate_per_second": {"r²SCAN": 1.4, "HSE06": 1.5, "DD-PBE0": 1.2, "HISS": 0.1, "HSE06, relaxed": 1.5}, "range_in_decades": 1.4}}, "notes": ["Much of the cell rearranges on the way, so its barrier and prefactor may depend strongly on the cell's size."]}], "notes": ["r²SCAN's search also met a minimum 0.77 eV under the start, with the defect 2.9 Å away and 4 of the atoms moved by over 0.5 Å."]}], "note_on_the_runs": "A run of rough relaxations has up to four, with the time of all and the steps of the longest.", "run_times": ["rough r²SCAN relaxations of a search, in our DFT code, 5 runs (156 atoms): 416 to 2,291 s each on 4 vCPUs (AMD EPYC, Intel Xeon).", "rough r²SCAN bands, with their saddles and descents, in our DFT code, 22 runs (156 atoms): 252 to 4,408 s each on 4 vCPUs (AMD EPYC, Intel Xeon).", "r²SCAN saddle search and single point, in our DFT code (156 atoms): 728 s on 8 vCPUs (Intel Xeon).", "single points in HSE06, DD-PBE0, HISS, with the search for lower states, in our DFT code, 2 runs (156 atoms): 41 to 82 s each on one H100.", "HSE06 saddle search and single point, in our DFT code (156 atoms): 31 s on one H100.", "r²SCAN relaxation and single point, in our DFT code (156 atoms): 903 s on 8 vCPUs (Intel Xeon).", "HSE06 relaxation and single point, in our DFT code (156 atoms): 22 s on one H100.", "the whole cell's rough r²SCAN force constants, by finite differences, in our DFT code, 2 runs (156 atoms): 179 to 242 s each on one H100."]}